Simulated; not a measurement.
{"property": "nucleation of a metal on a surface: a small cluster", "metal": "Al", "atoms": 3, "substrate": "W(110), with half a layer of O in threefold hollows (2×1)", "series": ["Al clusters on W(110), with half a layer of O in threefold hollows (2×1), by the number of atoms", "Clusters of 3 atoms on W(110), with half a layer of O in threefold hollows (2×1), by the metal", "Clusters of 3 Al atoms, by the substrate"], "slab": "The slab was cut from the bulk crystal, with 4 atomic layers. The lowest 2 are held at the bulk's places. Its cell has 72 atoms.", "method": "Plane-wave PAW DFT, with a dipole correction, a 3×3 k-mesh and 0.15 eV of Gaussian smearing, from which the energies are extrapolated to none. r²SCAN+rVV10 (cutoff 570 eV) chose the structures. RPBE (510 eV) and PBEsol (510 eV) relaxed those again wherever they give a value, with no wider search. All are on r²SCAN+rVV10's lattice. In the DFT code each final energy had a search for lower electronic states with collinear spins, which doesn't try every magnetic order. There is no spin–orbit, zero-point or thermal term, and no vibrations were calculated. The free atom is in each method's lowest state, which needn't be the real atom's.", "search": "The learned potentials PET-MAD-S v1.6.0 and PET-OMat-S v1.0.0 (with D3) and a third one relaxed 530 random, grown and altered starts, and any that split or came within 4.3 Å of its periodic image was dropped. r²SCAN+rVV10 at 450 eV on a 2×2 k-mesh shifted off Γ began to relax 8 of their low structures, and went on with 2, of which 1 had the full settings. A potential also chose some of the relaxations' steps, but every structure here ends on DFT's own forces (at most 0.06 eV/Å, or 0.08 in the other relaxed methods).", "definitions": "On the learned potentials most of this metal's clusters break bonds of this surface, so flat and heaped ones aren't compared. The energies are of the lowest structure that was met by relaxing clusters onto the surface, and include any reaction, so the binding against free atoms is only a lower bound. A positive binding is a gain.", "known_errors": "This method missed our own marks against measurements. In r²SCAN+rVV10, dimers' binding on metals had a median error of 47% (0.09 eV; always guessing the measured median gives 34%), too strong in 6 of 14, with the right sign in 10 of 11 changes over 0.1 eV. Lone atoms' binding, nearly all on metals, had a median error of 26% (0.53 eV; always guessing the measured median gives 15%), too strong in 21 of 26, with the right sign in 48 of 62 changes over 0.1 eV. Whether the flat cluster of six is the lower gave the observed wetting in 50 of 59 pairs, and wrongly said 'wets' in 9 and 'does not wet' in 0, while guessing that metals alone are wetted gets 50. No nitride, silica or passivated face was among these. A search of twice the effort from another seed, on 5 random pairs of this sort, ended over 0.1 eV lower for 3 of 10 structures and as much higher for 1 (by at most 0.6 eV, or 4% of that one's binding against free atoms).", "doubts": ["Some of these results are doubtful; see the notes after them."], "energies_eV": {"binding per atom, against lone adatoms": {"r²SCAN+rVV10": 0.75, "RPBE": 0.85, "PBEsol": 0.64}, "energy per atom over the bulk metal": {"r²SCAN+rVV10": -0.37, "RPBE": -0.37, "PBEsol": -0.23}, "binding per atom, against free atoms": {"r²SCAN+rVV10": 4.11, "RPBE": 3.53, "PBEsol": 4.04}}, "agreement_on_the_sign": {"binding per atom, against lone adatoms": "all 3 methods agree"}, "structures_in_r²SCAN+rVV10": {"surface_cell_ang": [[10.95, 0.0], [-3.65, 10.32]], "lowest": {"shape": "a line", "distances_between_neighbours_ang": [2.61, 2.72], "each_atom's_nearest_in_the_slab_ang": ["O 1.71, O 1.72", "O 1.71", "O 1.69, O 1.80"], "heights_over_the_clean_slab's_highest_atom_but_H_ang": [1.4, 0.85, 0.98], "slab_bonds_parted": {"O–W": 6}, "largest_move_of_a_slab_atom_but_H_ang": 2.91, "bader_charge_e": 5.72, "atoms'_Hirshfeld_moments_muB": [0.0, 0.0, 0.0], "moment_of_the_cell_muB": 0.0, "work_function_eV": 5.26, "binding_within_the_cluster_lifted_off_and_frozen_eV": 3.41, "binding_of_that_frozen_cluster_to_the_slab_eV": 8.9, "distance_to_its_periodic_image_ang": 7.4, "atoms_from_its_middle_ang": ["Al -0.02 0.05 0.32", "Al 0.76 2.48 -0.23", "Al -0.74 -2.53 -0.09"], "nearest_slab_atoms_ang": ["O -0.47 -1.39 1.13", "O 0.51 1.47 1.13", "O 0.73 -3.27 -0.84", "W 1.85 3.72 -2.25", "W 0.01 1.01 -2.29", "W -0.93 -4.09 -2.27", "W -1.84 -1.53 -2.33", "W -0.78 3.59 -2.25", "W 0.98 -1.52 -2.22", "W 2.71 1.11 -2.20", "O 3.35 4.50 -1.03"]}}, "lone_adatom": {"binding_against_the_free_atom_eV": {"r²SCAN+rVV10": 3.35, "RPBE": 2.68, "PBEsol": 3.41}, "in_r²SCAN+rVV10": {"each_atom's_nearest_in_the_slab_ang": ["O 1.90"], "heights_over_the_clean_slab's_highest_atom_but_H_ang": [1.01], "largest_move_of_a_slab_atom_but_H_ang": 0.28, "bader_charge_e": 0.98, "atoms'_Hirshfeld_moments_muB": [0.0], "moment_of_the_cell_muB": 0.0, "work_function_eV": 4.88}}, "free_atom's_unpaired_electrons": {"r²SCAN+rVV10": 1.0, "RPBE": 1.0, "PBEsol": 1.0}, "bulk_metal_cohesive_energy_eV": {"r²SCAN+rVV10": 3.74, "RPBE": 3.16, "PBEsol": 3.81}, "clean_slab_in_r²SCAN+rVV10": {"work_function_eV": 5.13}, "other_runs": "Those of the lone adatom, the clean slab and the other references are in this pair's record of two atoms, and each smaller cluster's in its own.", "notes_on_the_results": {"doubts": ["On the learned potentials, bonds of the slab parted under 66% of the clusters of four that were let down on it. Such structures are many, so a lower one may well have been missed, for the lone adatom too."]}, "run_times": ["relaxations with a learned potential, and not DFT, 2 runs (75 atoms): 10 to 15 s each on one shared H100.", "search for a cluster's structures on the learned potential PET-MAD-S v1.6.0 (75 atoms): 685 s on 8 vCPUs (AMD EPYC).", "search for a cluster's structures on the learned potential PET-OMat-S v1.0.0 (75 atoms): 664 s on 8 vCPUs (AMD EPYC).", "r²SCAN+rVV10 points of a first look at a cluster, in the DFT code, 5 runs (75 atoms): 10 to 16 s each on one H100.", "r²SCAN+rVV10 points of a first look at a cluster (first steps chosen on PET-OMat-S v1.0.0, corrected to them), in the DFT code, 2 runs (75 atoms): 16 to 20 s each on one H100.", "r²SCAN+rVV10 points of a first look at a cluster (first steps chosen on PET-MAD-S v1.6.0, corrected to them), in the DFT code (75 atoms): 29 s on one H100.", "r²SCAN+rVV10 points that relax a cluster (first steps chosen on PET-MAD-S v1.6.0, corrected to them), in the DFT code (75 atoms): 17 s on one H100.", "r²SCAN+rVV10 points that relax a cluster (first steps chosen on PET-OMat-S v1.0.0, corrected to them), in the DFT code (75 atoms): 33 s on one H100.", "r²SCAN+rVV10 points that relax a cluster, with the search for lower states (first steps chosen on PET-MAD-S v1.6.0, corrected to them), in the DFT code (75 atoms): 55 s on one H100.", "RPBE points that relax a cluster, with the search for lower states (first steps chosen on PET-MAD-S v1.6.0, corrected to them), in the DFT code (75 atoms): 42 s on one H100.", "PBEsol points that relax a cluster, with the search for lower states (first steps chosen on PET-MAD-S v1.6.0, corrected to them), in the DFT code (75 atoms): 41 s on one H100.", "r²SCAN+rVV10 single points of a cluster lifted off its slab, with the search for lower states, in the DFT code (3 atoms): 10 s on one H100."]}